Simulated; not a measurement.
{"formula": "FrB3H8", "space_group": "Cmcm", "property": "effective masses", "method": {"name": "r²SCAN+rVV10 without spin–orbit coupling or phonons, as the bare bands' conductivity masses, averaged over each edge's carriers at 300 K", "program": "The DFT code and BoltzTraP2 26.3.1"}, "notes": ["A carrier's mass is the harmonic mean over directions.", "The distance to the next band is the least at one k-point, among the states within 0.1 eV of the edge.", "Spin–orbit coupling on its heavy atoms can change the masses markedly.", "Coordinates of k are in the reciprocal axes of the conventional cell.", "The remaining notes are on the crystal's structure and ground state.", "The crystal's relaxation began in space group Ama2 with 24 atoms in the primitive cell, and ended within 0.03 Å of the higher symmetry of space group Cmcm.", "Nearly all the compounds of Fr from which the hull is built are copies of like elements' compounds, so a missing competing phase is likelier than usual.", "The gap in r²SCAN+rVV10 is typically 20 to 30% too narrow, by our tests."], "caution": "Some of these results are doubtful; see the notes after them.", "values": {"electron_mass_mₑ": 1.2, "electron_masses_by_direction_mₑ": {"along b": 0.64, "along c": 1.9, "along a": 2.1}, "electron_density_of_states_mass_mₑ": 1.3, "effective_density_of_conduction_states_at_300_K_per_cm3": 3.7e+19, "conduction_bottom_at": "zone-boundary point k = (0, 1, 0)", "distance_to_the_next_conduction_band_eV": 0.14, "hole_mass_mₑ": 3.1, "hole_masses_by_direction_mₑ": {"along c": 1.4, "along a": 4.7, "along b": 27}, "hole_density_of_states_mass_mₑ": 10, "effective_density_of_valence_states_at_300_K_per_cm3": 8.5e+20, "valence_top_at": "near k = (0.5, 0.46, 0.46)", "distance_to_the_next_valence_band_eV": 0.0}, "structure": {"cell": {"a": 7.358, "b": 8.616, "c": 8.832}, "sites": [["Fr", "4c", 0, 0.1745, 0.25], ["B", "4c", 0, 0.5964, 0.25], ["B", "8f", 0, 0.2264, 0.6479], ["H", "8f", 0, 0.3597, 0.5883], ["H", "8g", 0.1368, 0.5201, 0.25], ["H", "16h", 0.1389, 0.1684, 0.6016]], "relaxed_in": "r²SCAN+rVV10", "starting_structure": "a guess, made by putting other elements into another crystal's structure, with its cell estimated from like compounds, by learned potentials and a fit to DFT's volumes"}, "ground_state": {"method": "r²SCAN+rVV10", "program": "dft", "energy_above_hull_meV_per_atom": 33, "magnetic_order": "none"}, "notes_on_the_results": {"notes": ["The remaining notes are on the crystal's structure and ground state.", "The crystal's strongest bonds, judged by their lengths, formed layers before its relaxation, and now form a three-dimensional network."], "on_the_method": {"known_error": "We have no test on bands as narrow as its holes', whose masses depend strongly on the functional, and whose real carriers often hop as small polarons, while in our tests the electrons' masses of 12 semiconductors were 8% off HSE06's."}}, "run_times": {"this_property": ["r²SCAN+rVV10 single point with band energies, 6 runs (24 atoms, 32 k-points): from 11 s (bands at 42 k-points) to 34 s (bands at 320 k-points) on 16 vCPUs (Intel Xeon), summing to 2.5 min.", "r²SCAN+rVV10 single point with band energies (24 atoms, 32 k-points, bands at 1 k-point): 27 s on 4 vCPUs (Intel Xeon).", "BoltzTraP2, band interpolation and Boltzmann transport (24 atoms, 7 bands, 751 irreducible k-points): 20 s on 4 vCPUs (AMD EPYC).", "Together these used 43 vCPU-minutes."]}}